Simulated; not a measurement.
{"formula": "BaAl4O7", "space_group": "C2/c", "property": "phonon spectrum", "method": {"name": "harmonic phonons by finite displacements in r²SCAN", "program": "The DFT code for the forces and phonopy 4.13 for the interpolation, with our own scripts for the force constants and sums", "known_error": "In our tests of r²SCAN on insulators without moments, the highest optical frequency at Γ, without any longitudinal shift, was typically 1.3% from the measured one (91 crystals) and the entropy at 298 K 1.2% (62), with nine in ten within about 6 and 4%, but one soft polar mode was 30% too low."}, "notes": ["The force constants are from frozen waves at 6 distinct wavevectors, on a superlattice that is at least 11 Å across.", "The LO–TO splitting is from Born charges and ε∞ found by perturbation theory with r²SCAN.", "The optical frequencies at Γ are without the shift of the longitudinal modes.", "The sums over the modes are given whether or not the crystal survives to each temperature, and leave out anharmonicity and thermal expansion.", "An instability between the calculated wavevectors could be missed, as could a weak one to a uniform strain.", "The Debye temperature is that of a Debye spectrum with the same mean frequency, and can lie far from the usual one, which rests on the sound waves.", "The dispersion's lines are in the reciprocal axes of the conventional cell, and run from Γ up to the wave that doubles the primitive cell. A point with * is interpolated, which is least sure for the lowest branches, and can make a real mode imaginary. At ζ = 0 the longitudinal modes have their shift for that direction.", "Wavevectors q are in the reciprocal axes of the conventional cell.", "The remaining notes are on the crystal's structure and ground state.", "The gap in r²SCAN is typically 20 to 30% too narrow, by our tests."], "structure": {"cell": {"a": 13.201, "b": 9.247, "c": 5.614, "beta": 104.46}, "sites": [["Ba", "4e", 0, 0.1977, 0.25], ["Al", "8f", 0.1239, 0.4351, 0.7849], ["Al", "8f", 0.1736, 0.085, 0.7943], ["O", "4e", 0, 0.4934, 0.25], ["O", "8f", 0.1246, 0.0287, 0.0413], ["O", "8f", 0.1336, 0.2582, 0.6976], ["O", "8f", 0.1878, 0.4488, 0.1092]], "relaxed_in": "r²SCAN", "starting_structure": "a guess, made by putting other elements into another crystal's structure, and relaxing or resizing it with learned potentials"}, "values": {"has_imaginary_modes": false, "highest_frequency_cm-1": 1019, "optical_frequencies_at_gamma_cm-1": [71, 88, 92, 98, 129, 130, 133, 140, 157, 158, 177, 179, 186, 189, 204, 217, 231, 239, 250, 255, 265, 271, 301, 304, 308, 311, 332, 333, 341, 355, 366, 374, 380, 380, 386, 403, 419, 420, 440, 516, 545, 551, 555, 569, 603, 614, 629, 639, 643, 658, 667, 679, 679, 704, 718, 727, 738, 742, 773, 831, 831, 869, 869, 894, 928, 932, 935, 962, 979], "highest_longitudinal_frequency_at_gamma_cm-1": 1019, "frequencies_at_zone_boundary_cm-1": {"q = (1, 0, 0)": [35, 59, 68, 89, 89, 98, 99, 104, 110, 146, 148, 157, 161, 174, 183, 187, 188, 207, 225, 226, 245, 252, 267, 269, 285, 287, 289, 297, 321, 326, 334, 350, 360, 364, 365, 372, 377, 396, 413, 416, 432, 437, 513, 524, 561, 574, 590, 594, 629, 632, 632, 635, 669, 671, 679, 680, 708, 713, 718, 740, 752, 831, 831, 849, 861, 887, 889, 932, 934, 935, 961, 1002], "q = (1/2, 1/2, 0)": [52, 70, 74, 79, 83, 93, 112, 127, 129, 142, 152, 157, 159, 171, 174, 181, 193, 201, 211, 211, 223, 226, 266, 280, 284, 295, 304, 312, 318, 324, 339, 353, 353, 364, 366, 372, 381, 396, 406, 408, 448, 451, 524, 533, 546, 567, 597, 608, 618, 619, 633, 641, 652, 671, 679, 680, 710, 712, 729, 734, 782, 786, 831, 831, 865, 882, 891, 932, 937, 945, 991, 998], "q = (1/2, 1/2, 1/2)": [58, 65, 86, 95, 96, 101, 105, 131, 135, 141, 162, 167, 189, 196, 198, 202, 228, 231, 237, 251, 257, 270, 276, 290, 294, 296, 303, 304, 318, 323, 326, 336, 342, 347, 354, 362, 390, 390, 405, 414, 436, 459, 477, 499, 516, 555, 583, 595, 608, 616, 637, 650, 659, 673, 707, 711, 722, 724, 728, 740, 753, 757, 861, 865, 871, 883, 918, 918, 943, 951, 957, 975], "q = (1, 0, 1/2)": [65, 65, 91, 91, 96, 96, 146, 146, 158, 158, 180, 180, 194, 194, 199, 199, 213, 213, 226, 226, 242, 242, 263, 263, 282, 282, 300, 300, 325, 325, 353, 353, 361, 361, 366, 366, 398, 398, 416, 416, 441, 441, 497, 497, 502, 502, 584, 584, 611, 611, 637, 637, 692, 692, 713, 713, 717, 717, 733, 733, 758, 758, 864, 864, 875, 875, 917, 917, 946, 946, 965, 965], "q = (0, 0, 1/2)": [68, 68, 91, 91, 101, 101, 124, 124, 150, 150, 171, 171, 193, 193, 200, 200, 220, 220, 233, 233, 243, 243, 279, 279, 296, 296, 306, 306, 318, 318, 327, 327, 351, 351, 367, 367, 394, 394, 429, 429, 449, 449, 477, 477, 528, 528, 595, 595, 607, 607, 642, 642, 667, 667, 706, 706, 729, 729, 733, 733, 756, 756, 862, 862, 894, 894, 918, 918, 941, 941, 957, 957]}, "dispersion_cm-1": {"(ζ, 0, 0)": {"ζ = 0": [0, 0, 0, 71, 92, 94, 98, 129, 130, 133, 152, 157, 158, 177, 180, 186, 189, 204, 217, 231, 239, 250, 255, 265, 282, 301, 308, 311, 316, 332, 333, 341, 362, 369, 374, 380, 380, 386, 413, 419, 420, 440, 516, 551, 555, 565, 569, 603, 622, 629, 639, 643, 658, 667, 679, 680, 704, 718, 727, 738, 773, 831, 831, 834, 869, 869, 894, 932, 935, 961, 962, 981], "ζ = 1/2*": [38, 46, 69, 69, 88, 97, 97, 119, 119, 128, 141, 155, 172, 175, 180, 183, 183, 208, 227, 231, 238, 245, 265, 266, 291, 295, 304, 305, 317, 327, 334, 344, 361, 364, 369, 374, 375, 401, 411, 411, 429, 440, 520, 522, 550, 579, 594, 596, 625, 628, 635, 640, 658, 669, 679, 680, 705, 716, 720, 747, 758, 831, 831, 842, 863, 879, 893, 932, 935, 945, 963, 994], "ζ = 1": [35, 59, 68, 89, 89, 98, 99, 104, 110, 146, 148, 157, 161, 174, 183, 187, 188, 207, 225, 226, 245, 252, 267, 269, 285, 287, 289, 297, 321, 326, 334, 350, 360, 364, 365, 372, 377, 396, 413, 416, 432, 437, 513, 524, 561, 574, 590, 594, 629, 632, 632, 635, 669, 671, 679, 680, 708, 713, 718, 740, 752, 831, 831, 849, 861, 887, 889, 932, 934, 935, 961, 1002]}, "(0, ζ, 0)": {"ζ = 0": [0, 0, 0, 71, 88, 92, 98, 129, 130, 140, 155, 157, 158, 177, 179, 186, 189, 204, 217, 231, 239, 251, 255, 265, 271, 304, 305, 308, 315, 332, 334, 341, 355, 366, 374, 380, 381, 386, 403, 419, 420, 467, 536, 545, 551, 555, 571, 603, 614, 632, 639, 643, 658, 669, 679, 679, 704, 719, 738, 742, 745, 773, 831, 831, 869, 880, 894, 928, 935, 961, 979, 1019], "ζ = 1/2*": [35, 59, 71, 85, 96, 102, 106, 124, 129, 138, 147, 158, 160, 178, 181, 185, 194, 199, 207, 217, 220, 230, 260, 267, 282, 300, 303, 312, 322, 331, 334, 341, 355, 362, 370, 376, 389, 390, 405, 405, 443, 462, 515, 547, 553, 569, 582, 605, 611, 623, 634, 640, 654, 679, 679, 680, 708, 715, 725, 746, 748, 804, 831, 831, 864, 883, 891, 930, 935, 958, 975, 1009], "ζ = 1": [35, 59, 68, 89, 89, 98, 99, 104, 110, 146, 148, 157, 161, 174, 183, 187, 188, 207, 225, 226, 245, 252, 267, 269, 285, 287, 289, 297, 321, 326, 334, 350, 360, 364, 365, 372, 377, 396, 413, 416, 432, 437, 513, 524, 561, 574, 590, 594, 629, 632, 632, 635, 669, 671, 679, 680, 708, 713, 718, 740, 752, 831, 831, 849, 861, 887, 889, 932, 934, 935, 961, 1002]}, "(0, 0, ζ)": {"ζ = 0": [0, 0, 0, 71, 92, 94, 98, 129, 130, 133, 155, 157, 159, 177, 186, 186, 189, 212, 217, 231, 239, 250, 255, 265, 271, 301, 306, 308, 311, 332, 333, 341, 356, 374, 380, 380, 386, 401, 413, 419, 420, 440, 516, 551, 552, 555, 569, 603, 618, 629, 639, 643, 658, 667, 679, 704, 718, 726, 727, 738, 751, 773, 831, 869, 869, 894, 917, 928, 932, 935, 961, 979], "ζ = 1/4*": [52, 56, 72, 92, 97, 99, 109, 131, 135, 142, 157, 165, 177, 185, 194, 194, 219, 223, 229, 230, 233, 256, 262, 269, 270, 278, 291, 298, 315, 331, 335, 344, 361, 365, 371, 388, 389, 402, 412, 425, 432, 436, 495, 534, 536, 539, 569, 595, 623, 626, 633, 642, 653, 681, 690, 710, 721, 728, 730, 742, 742, 769, 843, 869, 876, 901, 910, 927, 935, 941, 954, 973], "ζ = 1/2": [68, 68, 91, 91, 101, 101, 124, 124, 150, 150, 171, 171, 193, 193, 200, 200, 220, 220, 233, 233, 243, 243, 279, 279, 296, 296, 306, 306, 318, 318, 327, 327, 351, 351, 367, 367, 394, 394, 429, 429, 449, 449, 477, 477, 528, 528, 595, 595, 607, 607, 642, 642, 667, 667, 706, 706, 729, 729, 733, 733, 756, 756, 862, 862, 894, 894, 918, 918, 941, 941, 957, 957]}}, "density_of_states": {"bin_width_cm-1": 100, "percent_of_modes": [8, 14, 15, 16, 7, 7, 11, 9, 6, 8, 0]}, "mean_frequency_cm-1": 451, "mean_frequency_by_element_cm-1": {"Ba": 100, "Al": 484, "O": 483}, "debye_temperature_of_the_mean_frequency_K": 866, "widest_gap_cm-1": 0, "zero_point_energy_meV_per_atom": 83.9, "vibrational_free_energy_meV_per_atom": {"50 K": 84, "100 K": 82, "200 K": 75, "298 K": 61, "600 K": -14, "1000 K": -165}, "vibrational_entropy_J_per_K_mol_atoms": {"50 K": 1.1, "100 K": 4.0, "200 K": 10.6, "298 K": 16.5, "600 K": 30.3, "1000 K": 42.1}, "isochoric_heat_capacity_J_per_K_mol_atoms": {"50 K": 2.4, "100 K": 6.4, "200 K": 12.7, "298 K": 16.8, "600 K": 22.1, "1000 K": 23.8}, "isochoric_specific_heat_at_298_K_J_per_g_K": 0.565, "mean_on_site_force_constant_N_per_m": {"Ba": 103, "Al": 461, "O": 290}, "rms_displacement_along_one_axis_at_298_K_Å": {"Ba": 0.091, "Al": 0.07, "O": 0.09}, "rms_displacement_along_one_axis_at_0_K_Å": {"Ba": 0.038, "Al": 0.044, "O": 0.057}, "rms_displacement_by_axis_at_298_K_Å": {"Ba": {"a": 0.105, "b": 0.08, "c": 0.095}, "Al": {"a": 0.073, "b": 0.071, "c": 0.067}, "O": {"a": 0.095, "b": 0.09, "c": 0.086}}}, "ground_state": {"method": "r²SCAN", "program": "dft", "energy_above_hull_meV_per_atom": 17, "magnetic_order": "none"}, "notes_on_the_results": {"notes": ["The zone's boundary is listed only where a wave doubles the cell. The softest mode there has 60% of its kinetic energy on Ba, 24% on O and 16% on Al. Ba moves furthest.", "The spectrum has no gap wider than 6 cm⁻¹."]}, "run_times": {"this_property": ["r²SCAN single point (24 atoms, 48 k-points): 27 s on 4 vCPUs (AMD EPYC).", "r²SCAN single point, 167 runs: from 6 s (24 atoms, 48 k-points) to 31 s (48 atoms, 24 k-points) on 16 vCPUs (AMD EPYC), summing to 51 min.", "r²SCAN DFPT permittivity and Born charges with their ground state (24 atoms, 32 k-points, further k-points of its own for the field's response): 18 s on 16 vCPUs (AMD EPYC).", "phonopy, phonon spectrum and thermal properties from given force constants (24 atoms): 9 s on 4 vCPUs (AMD EPYC).", "phonopy, phonon density of states from given force constants (24 atoms): 5 s on 4 vCPUs (AMD EPYC).", "phonopy, phonon dispersion from given force constants (24 atoms): 2 s on 4 vCPUs (AMD EPYC).", "Together these used 14 vCPU-hours."]}}